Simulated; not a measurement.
{"material": "Fm-3m LaBi(100) on R-3c AlF₃(10-14)", "family": "metals on semiconductors and insulators", "design": {"substrate": "AlF3", "film": "LaBi", "fit": 1}, "method": "One abrupt interface between two stoichiometric slabs in vacuum, at 0 K, with the film strained to the substrate. Indices are on the axes of each space group's standard setting. Each crystal was relaxed beforehand in r²SCAN+rVV10 in VASP. The learned potential PET-MAD ranked its faces and endings, and with D3 chose the arrangement, and but for magnetic metals and some other magnets set the film's thinning and inner displacements and each slab's far face, which DFT holds as they are. r²SCAN+rVV10 in our DFT code (PAW, 480 eV, dipole correction) relaxed up to 6 Å on each side of the interface, and the same atoms of each slab alone, for up to three pairs of endings. The values are those of the pair with the highest work of separation less the cost of its two cuts, which is the potential's less what the bare slabs gain in DFT. Band edges are those of the unstrained bulk crystals in HSE06, plus any spin–orbit shift from r²SCAN in VASP, lined up by the atoms' potentials in each slab's middle, and followed to the interface along any field there.", "check_against_measurements": {"summary": "The barriers were compared with published measurements on 249 pairs, whatever face was measured and with a pair's two barriers related by its measured gap, and were 0.45 eV off for electrons and 0.53 for holes (root mean square), with the largest misses on wide gaps. Their differences between two substrates under one metal beat predicting none, though for electrons only narrowly without the gaps of over 5 eV, but those between two metals on one substrate didn't: they were 0.44 eV off against 0.38, though 70% of those measured at 0.2 eV or more had the right sign. The works were compared with those of 62 pairs, mostly from liquid drops on ceramics or glass and then raised by 28% (the median by which the solid metals' calculated surface energies exceed their liquids' measured surface tensions), and were 0.76 J/m² too high on average, most of all on nitrides, SiC and diamond, and their differences were worse than predicting none (1.04 against 0.54 J/m²). The dipole is unchecked. Where two metals' barriers were calculated to differ by 0.65 eV or more, the measured difference was typically a third of that, so a ranking of metals is the calculation's, and may not hold in real contacts. The 25 electron barriers that were calculated at 0.6 eV or less, with 1.5 eV or more for holes, were 0.5 eV too low on average. About a fifth of the library was added after this comparison: most of its magnets, ordered alloys and semimetals, every crystal of over 24 atoms, and those with Pr, Nd or a noble gas. Eleven electron barriers with those metals, seven of them Cr's, were then 0.77 eV off, or 0.43 without Cr on BN, which was 2.2 eV too low. Three more were stopped unfinished.", "properties": {"electron barrier": {"bar": "missed, with an error in a change of substrate of 0.63 eV, against a bar of 0.40 and 1.31 for predicting no change", "least_change_taken_as_resolved": "0.65 eV"}, "hole barrier": {"bar": "missed, with an error in a change of substrate of 0.80 eV, against a bar of 0.40 and 1.71 for predicting no change", "least_change_taken_as_resolved": "0.8 eV"}}, "failed": {"a barrier's change between two metals on one substrate": "an error of 0.44 eV, against a bar of 0.40 and 0.38 for predicting no change", "work of separation": "an error in a change of 1.04 J/m², against a bar of 0.45 and 0.54 for predicting no change"}}, "known_limit": "Against measurements of liquid metals on crystals with a gap, this method's works of separation did worse than predicting no change. They are those of ideal, clean faces, and can be many times the measured ones, above all on diamond, SiC and nitrides. Our DFT code often warns that a k-mesh, which is shifted off Γ, lacks the crystal's symmetry. For 107 bulk crystals with that warning, the HSE06 gaps were within 0.1 eV of VASP's. Its effect on the slabs is untested.", "warnings": ["Nothing tests how far the two crystals would react in time, or whether this interface could be grown. Other faces, endings or oxygen contents can give very different values."], "caution": "Some of these results are doubtful; see the notes after them.", "substrate": {"formula": "AlF3", "space_group": "R-3c", "lattice_lengths_A": [4.795, 4.795, 12.48], "face": "(10-14)", "cells_in_the_ending": 1, "outer_planes_before_relaxing": "F₂, Al₂F₂ at 1.5 Å, F₂ at 2.5 Å, F₂ at 3.0 Å", "on_the_relaxed_bare_face": "each element's outermost atom lies at a depth of 0.0 Å for F and 1.4 Å for Al", "hse06_gap_eV": 10.75, "r2scan_rvv10_gap_without_spin_orbit_coupling_eV": 9.22, "spin_orbit_coupling_included": false, "bare_ionisation_energy_eV": 14.1, "bare_electron_affinity_eV": 3.36}, "film": {"formula": "LaBi", "space_group": "Fm-3m", "lattice_lengths_A": [6.63, 6.63, 6.63], "face": "(100)", "cells_in_the_ending": 1, "outer_planes_before_relaxing": "LaBi, LaBi at 3.3 Å", "on_the_relaxed_bare_face": "each element's outermost atom lies at a depth of 0.0 Å for Bi and 0.2 Å for La", "note": "The lattice lengths are the unstrained crystal's, and the bare levels the strained film's.", "bare_work_function_eV": 3.79}, "fit": "3 cells of LaBi(100) on 2 of AlF₃(10-14), with [011] along [1-210], in 66.4 Å² and 152 atoms; the film is strained by +2.3% and −1.5% in the plane and +0.2% along its normal", "values": {"electron_barrier_eV": 2.24, "hole_barrier_eV": 8.51, "work_of_separation_J_per_m2": 0.72, "shortest_distance_across_A": 2.39, "interface_dipole_eV": -1.8}, "standard_errors": {"electron_barrier_eV": 0.08, "hole_barrier_eV": 0.08, "interface_dipole_eV": 0.08}, "definitions": {"electron_barrier_eV": "The substrate's conduction edge less the Fermi level.", "hole_barrier_eV": "The Fermi level less the substrate's valence edge.", "work_of_separation_J_per_m2": "The energy to part the interface into two relaxed slabs, with the film still strained.", "shortest_distance_across_A": "The shortest distance between an atom of the substrate and one of the film.", "interface_dipole_eV": "How far joining raises the film's levels against the substrate's, from where a common vacuum level puts them.", "standard_errors": "Rough allowances for tied endings, a field in a slab, charge in r²SCAN's bands or a semimetal's gap on the k-mesh. They aren't statistical, and leave out the method's own error."}, "search": ["the learned potential PET-MAD, with D3's dispersion, relaxed 30 placings of 3 pairs of endings, and has a work of separation of 0.85 J/m² for this one", "AlF₃ ends, before relaxing and in one cell of its face, in F₂, Al₂F₂ at 1.5 Å, F₂ at 2.5 Å, F₂ at 3.0 Å", "LaBi ends, before relaxing and in one cell of its face, in LaBi, LaBi at 3.3 Å"], "other_endings": ["in the same DFT with AlF₃ ending in F, F at 0.5 Å, Al₂F₂ at 1.5 Å, F₂ at 2.5 Å (the cut goes through a plane of F₂, and leaves it partly filled, with F), which ranks 0.02 J/m² behind: electron barrier 2.24 eV, hole barrier 8.50 eV, dipole −1.82 eV and work of separation 0.72 J/m², with a bare ionisation energy of 14.12 eV for AlF₃ and La–F nearest across (its joined cell's furthest atom, of F, moved 0.65 Å; less sure, for a rearranged bare slab)", "in the same DFT with AlF₃ ending in F₂, Al₂F₂ at 1.0 Å, F₂ at 2.0 Å, F₂ at 2.5 Å, which ranks 0.04 J/m² behind: electron barrier 3.03 eV, hole barrier 7.71 eV, dipole −2.54 eV and work of separation 0.69 J/m², with a bare ionisation energy of 14.04 eV for AlF₃ and La–F nearest across (its joined cell's furthest atom, of F, moved 0.53 Å)", "another pair of endings ties with the first, in this ranking or in the potential's alone, so its values could have come first"], "bonding": "shortest distance across 2.39 Å (La–F, the film's atom first); contacts within 1.17 times their covalent radii and 0.7 Å of both atoms' shortest: La–F 6.0 per nm² at 2.39–2.50 Å, Bi–Al 1.5 per nm² at 3.12 Å", "structure": {"cell_A": [[4.795, 0.0, 0.0], [0.0, 13.851, 0.0], [0.0, 0.0, 46.08]], "symbols": "F F Al Al F F F F F F Al Al F F F F F F Al Al F F F F F F Al Al F F F F F F Al Al F F F F F F Al Al F F F F F F Al Al F F F F F F Al Al F F F F F F Al Al F F F F F F Al Al F F F F F F Al Al F F F F F F Al Al F F F F F F Al Al F F F F F F Al Al F F F F F F Al Al F F F F F F Al Al F F F F La Bi La Bi La Bi La Bi La Bi La Bi La Bi La Bi La Bi La Bi La Bi La Bi", "substrate_atoms": 128, "positions_from_the_learned_potential_A": [[1.8, 1.22, 6.91], [2.83, 4.64, 6.85], [2.38, 1.04, 8.44], [2.4, 4.49, 8.42], [2.9, 2.76, 8.55], [1.91, 6.23, 8.56], [0.9, 4.07, 9.29], [3.9, 0.61, 9.29], [1.41, 1.34, 9.9], [3.39, 4.79, 9.87], [0.01, 4.33, 10.85], [4.78, 0.86, 10.86], [0.51, 6.07, 10.87], [4.3, 2.6, 10.89], [3.33, 0.44, 11.82], [1.46, 3.91, 11.83], [3.84, 4.59, 12.36], [0.94, 1.13, 12.37], [2.4, 0.71, 13.35], [2.4, 4.18, 13.35], [2.88, 2.44, 13.35], [1.91, 5.91, 13.35], [0.96, 3.77, 14.34], [3.84, 0.31, 14.34], [1.44, 0.98, 14.85], [3.35, 4.44, 14.85], [4.8, 4.03, 15.84], [4.8, 0.57, 15.84], [0.48, 5.76, 15.84], [4.31, 2.3, 15.84], [3.35, 0.16, 16.84], [1.44, 3.63, 16.84], [3.84, 4.3, 17.34], [0.96, 0.83, 17.34], [2.4, 0.43, 18.34], [2.4, 3.89, 18.34], [2.88, 2.16, 18.34], [1.91, 5.62, 18.34], [0.96, 3.48, 19.33], [3.84, 0.02, 19.33], [1.44, 0.69, 19.84], [3.35, 4.15, 19.84], [4.8, 3.75, 20.83], [4.8, 0.29, 20.83], [0.48, 5.48, 20.83], [4.31, 2.02, 20.83], [3.37, 6.82, 21.89], [1.32, 3.33, 22.04], [3.74, 4.05, 22.25], [0.91, 0.57, 22.39], [2.38, 0.15, 23.29], [2.47, 3.63, 23.39], [2.9, 1.86, 23.37], [1.92, 5.34, 23.47], [1.37, 3.23, 24.8], [3.91, 6.7, 24.38], [1.52, 0.36, 24.92], [3.76, 3.92, 24.62], [0.04, 3.55, 25.98], [4.79, 13.85, 25.71], [0.67, 5.26, 26.1], [4.49, 1.76, 25.86], [3.49, 3.88, 27.03], [3.67, 13.61, 26.99], [1.8, 8.15, 6.91], [2.83, 11.57, 6.85], [2.38, 7.96, 8.44], [2.4, 11.41, 8.42], [2.9, 9.69, 8.55], [1.91, 13.15, 8.56], [0.9, 10.99, 9.29], [3.9, 7.54, 9.29], [1.41, 8.26, 9.9], [3.39, 11.72, 9.87], [0.01, 11.26, 10.85], [4.78, 7.79, 10.86], [0.51, 12.99, 10.87], [4.3, 9.52, 10.89], [3.33, 7.36, 11.82], [1.46, 10.84, 11.83], [3.84, 11.52, 12.36], [0.94, 8.05, 12.37], [2.4, 7.64, 13.35], [2.4, 11.1, 13.35], [2.88, 9.37, 13.35], [1.91, 12.83, 13.35], [0.96, 10.69, 14.34], [3.84, 7.23, 14.34], [1.44, 7.9, 14.85], [3.35, 11.37, 14.85], [4.8, 10.96, 15.84], [4.8, 7.5, 15.84], [0.48, 12.69, 15.84], [4.31, 9.23, 15.84], [3.35, 7.09, 16.84], [1.44, 10.55, 16.84], [3.84, 11.22, 17.34], [0.96, 7.76, 17.34], [2.4, 7.35, 18.34], [2.4, 10.82, 18.34], [2.88, 9.08, 18.34], [1.91, 12.55, 18.34], [0.96, 10.41, 19.33], [3.84, 6.95, 19.33], [1.44, 7.62, 19.84], [3.35, 11.08, 19.84], [4.8, 10.67, 20.83], [4.8, 7.21, 20.83], [0.48, 12.4, 20.83], [4.31, 8.94, 20.83], [3.33, 13.72, 21.82], [1.42, 10.23, 21.84], [3.84, 10.96, 22.35], [0.98, 7.46, 22.38], [2.42, 7.07, 23.38], [2.37, 10.55, 23.27], [2.88, 8.83, 23.4], [1.85, 12.27, 23.3], [0.97, 10.16, 24.41], [3.84, 13.54, 24.29], [1.51, 7.36, 24.96], [3.28, 10.91, 24.79], [4.65, 10.49, 25.74], [0.04, 6.94, 25.89], [0.58, 12.13, 25.87], [4.47, 8.73, 25.9], [3.82, 10.66, 27.22], [3.47, 6.58, 26.9], [1.02, 12.17, 39.09], [3.41, 0.62, 39.23], [3.42, 0.62, 35.94], [1.01, 12.16, 35.88], [1.02, 12.18, 32.67], [3.41, 0.65, 32.64], [3.41, 0.58, 29.33], [1.08, 12.2, 29.51], [1.02, 7.55, 39.09], [3.41, 9.86, 39.23], [3.42, 9.86, 35.94], [1.01, 7.54, 35.88], [1.01, 7.53, 32.53], [3.41, 9.84, 32.7], [3.39, 9.89, 29.46], [1.0, 7.61, 29.16], [1.02, 2.94, 39.09], [3.41, 5.24, 39.23], [3.42, 5.24, 35.94], [1.01, 2.93, 35.88], [1.01, 2.96, 32.48], [3.4, 5.24, 32.52], [3.37, 5.28, 29.01], [1.02, 2.88, 29.1]], "relaxed_positions_A": [[1.8, 1.22, 6.91], [2.83, 4.64, 6.85], [2.38, 1.04, 8.44], [2.4, 4.49, 8.42], [2.9, 2.76, 8.55], [1.91, 6.23, 8.56], [0.9, 4.07, 9.29], [3.9, 0.61, 9.29], [1.41, 1.34, 9.9], [3.39, 4.79, 9.87], [0.01, 4.33, 10.85], [4.78, 0.86, 10.86], [0.51, 6.07, 10.87], [4.3, 2.6, 10.89], [3.33, 0.44, 11.82], [1.46, 3.91, 11.83], [3.84, 4.59, 12.36], [0.94, 1.13, 12.37], [2.4, 0.71, 13.35], [2.4, 4.18, 13.35], [2.88, 2.44, 13.35], [1.91, 5.91, 13.35], [0.96, 3.77, 14.34], [3.84, 0.31, 14.34], [1.44, 0.98, 14.85], [3.35, 4.44, 14.85], [4.8, 4.03, 15.84], [4.8, 0.57, 15.84], [0.48, 5.76, 15.84], [4.31, 2.3, 15.84], [3.35, 0.16, 16.84], [1.44, 3.63, 16.84], [3.84, 4.3, 17.34], [0.96, 0.83, 17.34], [2.4, 0.43, 18.34], [2.4, 3.89, 18.34], [2.88, 2.16, 18.34], [1.91, 5.62, 18.34], [0.96, 3.48, 19.33], [3.84, 0.02, 19.33], [1.44, 0.69, 19.84], [3.35, 4.15, 19.84], [4.8, 3.75, 20.83], [4.8, 0.29, 20.83], [0.48, 5.48, 20.83], [4.31, 2.02, 20.83], [3.38, 6.83, 21.88], [1.32, 3.35, 22.02], [3.71, 4.05, 22.2], [0.93, 0.57, 22.35], [2.39, 0.16, 23.3], [2.48, 3.64, 23.43], [2.88, 1.86, 23.32], [1.95, 5.35, 23.46], [1.4, 3.24, 24.81], [3.92, 6.75, 24.38], [1.5, 0.36, 24.87], [3.8, 3.89, 24.59], [0.06, 3.55, 26.03], [4.77, 13.86, 25.73], [0.65, 5.27, 26.05], [4.48, 1.76, 25.82], [3.41, 3.92, 26.94], [3.56, 13.62, 26.9], [1.8, 8.15, 6.91], [2.83, 11.57, 6.85], [2.38, 7.96, 8.44], [2.4, 11.41, 8.42], [2.9, 9.69, 8.55], [1.91, 13.15, 8.56], [0.9, 10.99, 9.29], [3.9, 7.54, 9.29], [1.41, 8.26, 9.9], [3.39, 11.72, 9.87], [0.01, 11.26, 10.85], [4.78, 7.79, 10.86], [0.51, 12.99, 10.87], [4.3, 9.52, 10.89], [3.33, 7.36, 11.82], [1.46, 10.84, 11.83], [3.84, 11.52, 12.36], [0.94, 8.05, 12.37], [2.4, 7.64, 13.35], [2.4, 11.1, 13.35], [2.88, 9.37, 13.35], [1.91, 12.83, 13.35], [0.96, 10.69, 14.34], [3.84, 7.23, 14.34], [1.44, 7.9, 14.85], [3.35, 11.37, 14.85], [4.8, 10.96, 15.84], [4.8, 7.5, 15.84], [0.48, 12.69, 15.84], [4.31, 9.23, 15.84], [3.35, 7.09, 16.84], [1.44, 10.55, 16.84], [3.84, 11.22, 17.34], [0.96, 7.76, 17.34], [2.4, 7.35, 18.34], [2.4, 10.82, 18.34], [2.88, 9.08, 18.34], [1.91, 12.55, 18.34], [0.96, 10.41, 19.33], [3.84, 6.95, 19.33], [1.44, 7.62, 19.84], [3.35, 11.08, 19.84], [4.8, 10.67, 20.83], [4.8, 7.21, 20.83], [0.48, 12.4, 20.83], [4.31, 8.94, 20.83], [3.33, 13.72, 21.8], [1.42, 10.24, 21.83], [3.82, 10.95, 22.31], [1.0, 7.46, 22.35], [2.44, 7.08, 23.41], [2.36, 10.55, 23.28], [2.87, 8.84, 23.37], [1.85, 12.28, 23.26], [0.98, 10.18, 24.41], [3.85, 13.57, 24.26], [1.5, 7.38, 24.93], [3.33, 10.93, 24.71], [4.65, 10.51, 25.75], [0.05, 6.97, 25.95], [0.55, 12.15, 25.84], [4.46, 8.76, 25.87], [3.67, 10.7, 27.13], [3.4, 6.57, 26.82], [0.94, 12.2, 38.97], [3.34, 0.65, 39.1], [3.34, 0.65, 35.82], [0.94, 12.19, 35.76], [0.93, 12.2, 32.52], [3.33, 0.68, 32.52], [3.33, 0.58, 29.25], [0.97, 12.2, 29.3], [0.94, 7.58, 38.97], [3.34, 9.88, 39.1], [3.34, 9.88, 35.82], [0.94, 7.57, 35.76], [0.92, 7.54, 32.42], [3.33, 9.86, 32.58], [3.32, 9.92, 29.37], [0.92, 7.63, 28.98], [0.94, 2.96, 38.97], [3.34, 5.27, 39.1], [3.34, 5.27, 35.82], [0.94, 2.96, 35.76], [0.92, 2.98, 32.39], [3.32, 5.26, 32.4], [3.29, 5.28, 28.96], [0.94, 2.9, 28.95]], "largest_force_eV_per_A": 0.229}, "notes_on_the_results": {"warnings": ["LaBi has few states at its Fermi level, which its faces, strain or doping can therefore move, and it's calculated without spin–orbit coupling. On this k-mesh its slab shows a gap of 0.15 eV, within which that level is unsure, and the standard errors allow half of it.", "The joined cell has rearranged, moving an atom of F in AlF₃ by 2.5 Å, and another search could end elsewhere.", "Alone, the slab of AlF₃ has rearranged, moving an atom of F by 1.9 Å, much as in the joined cell. Its bare levels are that slab's, and the work is measured against it."]}, "run_times": ["structure search with the learned potential PET-MAD and D3 (152 atoms): 776 s on 16 vCPUs (AMD EPYC).", "r²SCAN+rVV10 potentials and edges of a bulk crystal in our DFT code (8 atoms): 9 s on 16 vCPUs (AMD EPYC).", "HSE06 band edges of a bulk crystal in our DFT code (8 atoms): 10 s on 16 vCPUs (Intel Xeon).", "r²SCAN+rVV10 relaxation of a slab in our DFT code, 7 runs (24 to 152 atoms): 44 to 1,224 s each on 16 vCPUs (AMD EPYC, Intel Xeon).", "r²SCAN+rVV10 single point of a slab in our DFT code, 3 runs (152 atoms): 350 to 374 s each on 60 vCPUs (Intel Xeon).", "r²SCAN+rVV10 single point of a slab in our DFT code, 4 runs (24 to 128 atoms): 30 to 228 s each on 16 vCPUs (AMD EPYC)."]}